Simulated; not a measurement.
{"property": "nucleation of a metal on a surface: a small cluster, flat against heaped", "metal": "Mn", "atoms": 2, "substrate": "Ta(110)", "series": ["Mn clusters on Ta(110), by the number of atoms", "Clusters of 2 atoms on Ta(110), by the metal", "Clusters of 2 Mn atoms, by the substrate"], "slab": "The slab was cut from the bulk crystal, and its lowest 48 atoms are held. Its cell has 96 atoms.", "method": "Plane-wave PAW DFT, with a dipole correction, a 3×3 k-mesh and 0.15 eV of Gaussian smearing, from which the energies are extrapolated to none. r²SCAN+rVV10 (cutoff 510 eV) chose the structures. RPBE (420 eV) and PBEsol (420 eV) relaxed those again wherever they give a value, with no wider search. Each of these has its own lattice constant. In the DFT code each final energy had a search for lower electronic states with collinear spins, which doesn't try every magnetic order. There is no spin–orbit, zero-point or thermal term, and no vibrations were calculated. The free atom is in each method's lowest state, which needn't be the real atom's.", "search": "The learned potentials PET-MAD-S v1.6.0 and PET-OMat-S v1.0.0 (with D3) relaxed 200 random, grown and altered starts, and any that split or came within 4.3 Å of its periodic image was dropped. r²SCAN+rVV10 at 450 eV on a 2×2 k-mesh shifted off Γ began to relax 5 of their low structures, and went on with 4, of which 1 had the full settings. A potential also chose some of the relaxations' steps, but every structure here ends on DFT's own forces (at most 0.06 eV/Å, or 0.08 in the other relaxed methods).", "definitions": "A cluster is heaped if an atom sits on top of others, or stands over 1.2 Å above one and clearly further from the slab, so an upright one counts. Any other is called flat, and can be tilted, puckered or even three-dimensional. Either may be a saddle. One under which a bond of the slab has parted counts apart, as reacted. Reactions, alloying and defects weren't searched for. But for their difference, the energies are of the lower of flat and heaped, and a positive binding is a gain.", "known_errors": "This method missed our own marks against measurements. In r²SCAN+rVV10, dimers' binding on metals had a median error of 47% (0.09 eV; always guessing the measured median gives 34%), too strong in 6 of 14, with the right sign in 10 of 11 changes over 0.1 eV. Lone atoms' binding, nearly all on metals, had a median error of 26% (0.53 eV; always guessing the measured median gives 15%), too strong in 21 of 26, with the right sign in 48 of 62 changes over 0.1 eV. Whether the flat cluster of six is the lower gave the observed wetting in 50 of 59 pairs, and wrongly said 'wets' in 9 and 'does not wet' in 0, while guessing that metals alone are wetted gets 50. No nitride, silica or passivated face was among these. A search of twice the effort from another seed, on 25 random pairs of this sort, ended over 0.1 eV lower for 8 of 129 structures and as much higher for 1 (by at most 1.2 eV, or 11% of that one's binding against free atoms). It found 6 forms that the first hadn't, and missed 3. With a denser mesh (and a metal one layer thicker) or a wider sheet, the binding per atom of 12 clusters of four against free atoms moved by at most 0.09 eV (2%). Heaped less flat moved by at most 0.11 eV (10% of its mean size), but for one case whose new search missed the lowest heap, by 2.0 eV.", "energies_eV": {"binding per atom, against lone adatoms": {"r²SCAN+rVV10": 0.02, "RPBE": 0.03, "PBEsol": 0.1}, "binding of the last atom, against a lone adatom": {"r²SCAN+rVV10": 0.04, "RPBE": 0.06, "PBEsol": 0.19}, "binding per atom, against free atoms": {"r²SCAN+rVV10": 3.47, "RPBE": 3.04, "PBEsol": 3.91}}, "agreement_on_the_sign": {"binding per atom, against lone adatoms": "too close to tell, as a value is within 0.04 eV of zero"}, "forms_not_found": {"heaped": "Of the heaped structures that r²SCAN+rVV10 followed, 2 became flat."}, "structures_in_r²SCAN+rVV10": {"surface_cell_ang": [[11.41, -8.07], [7.61, 10.76]], "flat": {"shape": "a line", "raised_atoms": 0, "distances_between_neighbours_ang": [2.99], "each_atom's_nearest_in_the_slab_ang": ["Ta 2.63, Ta 2.67, Ta 3.01", "Ta 2.63, Ta 2.67, Ta 3.01, Ta 3.02"], "heights_over_the_clean_slab's_highest_atom_but_H_ang": [2.01, 2.01], "largest_move_of_a_slab_atom_but_H_ang": 0.11, "bader_charge_e": -0.08, "atoms'_Hirshfeld_moments_muB": [4.2, 4.2], "moment_of_the_cell_muB": 6.1, "work_function_eV": 4.51, "binding_within_the_cluster_lifted_off_and_frozen_eV": 0.35, "binding_of_that_frozen_cluster_to_the_slab_eV": 6.59, "distance_to_its_periodic_image_ang": 11.6, "atoms_from_its_middle_ang": ["Mn -1.49 -0.08 0.00", "Mn 1.49 0.08 0.00"], "nearest_slab_atoms_ang": ["Ta -2.45 -1.41 -2.05", "Ta 2.45 1.41 -2.05", "Ta 0.41 -1.40 -1.95", "Ta -0.41 1.40 -1.95", "Ta -3.30 1.32 -1.96", "Ta 3.30 -1.32 -1.96"]}}, "lone_adatom": {"binding_against_the_free_atom_eV": {"r²SCAN+rVV10": 3.45, "RPBE": 3.01, "PBEsol": 3.81}, "in_r²SCAN+rVV10": {"each_atom's_nearest_in_the_slab_ang": ["Ta 2.65, Ta 2.65, Ta 3.03, Ta 3.03"], "heights_over_the_clean_slab's_highest_atom_but_H_ang": [2.01], "largest_move_of_a_slab_atom_but_H_ang": 0.07, "bader_charge_e": -0.01, "atoms'_Hirshfeld_moments_muB": [4.2], "moment_of_the_cell_muB": 2.8, "work_function_eV": 4.69}}, "free_atom's_unpaired_electrons": {"r²SCAN+rVV10": 5.0, "RPBE": 5.0, "PBEsol": 5.0}, "clean_slab_in_r²SCAN+rVV10": {"work_function_eV": 4.99}, "run_times": ["search for a cluster's structures on the learned potential PET-MAD-S v1.6.0, 2 runs (97 to 98 atoms): 188 to 277 s each on 8 vCPUs (Intel Xeon).", "search for a cluster's structures on the learned potential PET-OMat-S v1.0.0, 2 runs (97 to 98 atoms): 157 to 160 s each on 8 vCPUs (Intel Xeon).", "r²SCAN+rVV10 points of a first look at a cluster (first steps chosen on PET-MAD-S v1.6.0, corrected to them), in the DFT code, 2 runs (98 atoms): 1,333 to 1,353 s each on 32 vCPUs (AMD EPYC 9755).", "r²SCAN+rVV10 points of a first look at a cluster (first steps chosen on PET-OMat-S v1.0.0, corrected to them), in the DFT code, 3 runs (98 atoms): 979 to 1,174 s each on 32 vCPUs (AMD EPYC, AMD EPYC 9755, Intel Xeon).", "r²SCAN+rVV10 points that relax a cluster (first steps chosen on PET-OMat-S v1.0.0, corrected to them), in the DFT code, 2 runs (97 to 98 atoms): 1,100 to 1,661 s each on 16 vCPUs (AMD EPYC, AMD EPYC 9755).", "r²SCAN+rVV10 points that relax a cluster (first steps chosen on PET-MAD-S v1.6.0, corrected to them), in the DFT code (98 atoms): 1,212 s on 32 vCPUs (Intel Xeon).", "relaxation of a cluster on the slab, with no result as it ran out of memory: 1,873 s on 16 vCPUs (Intel Xeon).", "r²SCAN+rVV10 points that relax a cluster (first steps chosen on PET-OMat-S v1.0.0, corrected to them), in the DFT code, 2 runs (98 atoms): 5,704 to 5,746 s each on 32 vCPUs (AMD EPYC 9755, Intel Xeon).", "r²SCAN+rVV10 points that relax a cluster, with the search for lower states (first steps chosen on PET-OMat-S v1.0.0, corrected to them), in the DFT code, 2 runs (97 to 98 atoms): 4,436 to 4,855 s each on 32 vCPUs (AMD EPYC 9755, Intel Xeon).", "RPBE points that relax a cluster, with the search for lower states (first steps chosen on PET-OMat-S v1.0.0, corrected to them), in the DFT code, 2 runs (97 to 98 atoms): 998 to 1,438 s each on 32 vCPUs (AMD EPYC, AMD EPYC 9755).", "PBEsol points that relax a cluster, with the search for lower states (first steps chosen on PET-OMat-S v1.0.0, corrected to them), in the DFT code, 2 runs (97 to 98 atoms): 972 to 1,429 s each on 32 vCPUs (AMD EPYC, AMD EPYC 9755).", "r²SCAN+rVV10 single points of a cluster lifted off its slab, with the search for lower states, in the DFT code (2 atoms): 227 s on 8 vCPUs (AMD EPYC).", "r²SCAN+rVV10 relaxation of a bulk metal in the DFT code (1 atoms): 12 s on 8 vCPUs (AMD EPYC).", "r²SCAN+rVV10 relaxation of a clean slab (96 atoms): 1,043 s on 32 vCPUs (AMD EPYC).", "test of whether clusters break a slab's bonds, on the learned potential PET-MAD-S v1.6.0 (100 atoms): 96 s on 4 vCPUs (Intel Xeon).", "test of whether clusters break a slab's bonds, on the learned potential PET-OMat-S v1.0.0 (100 atoms): 61 s on 4 vCPUs (Intel Xeon).", "r²SCAN+rVV10 points of a first look at a cluster (first steps chosen on PET-MAD-S v1.6.0, corrected to them), in the DFT code (97 atoms): 907 s on 16 vCPUs (AMD EPYC).", "r²SCAN+rVV10 points of a first look at a cluster (first steps chosen on PET-OMat-S v1.0.0, corrected to them), in the DFT code (97 atoms): 980 s on 16 vCPUs (AMD EPYC).", "r²SCAN+rVV10 points that relax a cluster (first steps chosen on PET-MAD-S v1.6.0, corrected to them), in the DFT code (97 atoms): 850 s on 16 vCPUs (AMD EPYC).", "RPBE relaxation of a bulk metal in the DFT code (1 atoms): 9 s on 8 vCPUs (AMD EPYC).", "RPBE relaxation of a clean slab, 2 runs (96 atoms): 118 to 890 s each on 16 vCPUs (AMD EPYC).", "PBEsol relaxation of a bulk metal in the DFT code (1 atoms): 8 s on 8 vCPUs (AMD EPYC).", "PBEsol relaxation of a clean slab, 2 runs (96 atoms): 61 to 796 s each on 16 vCPUs (AMD EPYC).", "r²SCAN+rVV10 single point of a clean slab, with the search for lower states, in the DFT code (96 atoms): 1,035 s on 32 vCPUs (AMD EPYC).", "r²SCAN+rVV10 states of a free atom in the DFT code (1 atoms): 39 s on 8 vCPUs (AMD EPYC).", "RPBE single point of a clean slab, with the search for lower states, in the DFT code (96 atoms): 978 s on 16 vCPUs (AMD EPYC).", "RPBE states of a free atom in the DFT code (1 atoms): 13 s on 8 vCPUs (AMD EPYC).", "PBEsol single point of a clean slab, with the search for lower states, in the DFT code (96 atoms): 1,102 s on 16 vCPUs (AMD EPYC).", "PBEsol states of a free atom in the DFT code (1 atoms): 10 s on 8 vCPUs (AMD EPYC)."]}